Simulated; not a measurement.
{"material": "F-43m InP(110) on Aea2 Si₂CN₄(100)", "family": "junctions of semiconductors and insulators", "design": {"substrate": "Si2CN4", "film": "InP", "fit": 1}, "method": "One abrupt interface between two stoichiometric slabs in vacuum, at 0 K, with the film strained to the substrate. Each crystal was relaxed beforehand in r²SCAN+rVV10 in VASP. The learned potential PET-MAD ranked its faces and endings, and with D3 chose the arrangement, and but for a ferromagnet set the film's thinning and inner displacements and each slab's far face, which DFT holds as they are. r²SCAN+rVV10 in our DFT code (PAW, 480 eV, dipole correction) relaxed up to 6 Å on each side of the interface, and the same atoms of each slab alone, for up to three pairs of endings. The values are those of the pair with the highest work of separation less what its two cuts cost in the potential. Band edges are those of the unstrained bulk crystals in HSE06, plus any spin–orbit shift from r²SCAN in VASP, lined up by the atoms' potentials in each slab's middle, and followed to the interface along any field there.", "check_against_measurements": {"summary": "The valence offsets were compared with published measurements on 103 pairs, whatever face was measured, and the conduction offsets on 40, many of them derived from measured gaps. They were 0.91 and 0.93 eV off (root mean square). Half of the valence offsets were within 0.38 eV, but 19 missed by over 1 eV, and the worst by 3.9 eV. Sorted afterwards, those with a face that is said to be made neutral by a partly filled plane, or with a warning of a field, did no better than predicting no change, and those with a gap of over 6 eV were about 1.2 eV off. The work and the dipole are unchecked. About a fifth of the library was added after this comparison: most of its magnets, ordered alloys and semimetals, every crystal of over 24 atoms, and those with Pr, Nd or a noble gas.", "properties": {"valence offset": {"bar": "missed, with a mean error in a change of 0.92 eV, against a bar of 0.35 and 1.76 for predicting no change", "least_change_taken_as_resolved": "0.95 eV"}, "conduction offset": {"bar": "missed, with a mean error in a change of 0.70 eV, against a bar of 0.35 and 1.42 for predicting no change", "least_change_taken_as_resolved": "0.95 eV"}}}, "known_limit": "Our DFT code often warns that a k-mesh, which is shifted off Γ, lacks the crystal's symmetry. For 107 bulk crystals with that warning, the HSE06 gaps were within 0.1 eV of VASP's. Its effect on the slabs is untested.", "warnings": ["Nothing tests whether the two crystals would react, or whether this interface could be grown. Other faces, endings or oxygen contents can give very different values."], "caution": "Some of these results are doubtful; see the notes after them.", "substrate": {"formula": "Si2CN4", "space_group": "Aea2", "lattice_lengths_A": [5.447, 13.937, 4.835], "face": "(100)", "cells_in_the_ending": 1, "outer_planes_before_relaxing": "SiN, CN₂ at 0.7 Å, SiN at 1.3 Å, SiN at 2.8 Å", "hse06_gap_eV": 5.77, "spin_orbit_coupling_included": false, "bare_ionisation_energy_eV": 7.69, "bare_electron_affinity_eV": 1.92}, "film": {"formula": "InP", "space_group": "F-43m", "lattice_lengths_A": [5.886, 5.886, 5.886], "face": "(110)", "cells_in_the_ending": 1, "outer_planes_before_relaxing": "InP, InP at 2.1 Å", "hse06_gap_eV": 1.38, "spin_orbit_coupling_included": true, "bare_ionisation_energy_eV": 5.65, "bare_electron_affinity_eV": 4.27}, "fit": "4 cells of InP(110) on 3 of Si₂CN₄(100), with [1-12] along [011], in 101.1 Å² and 235 atoms; the film is strained by +2.5% and +0.6% in the plane and −0.9% along its normal", "values": {"valence_offset_eV": 1.12, "conduction_offset_eV": -3.27, "work_of_separation_J_per_m2": 0.99, "shortest_distance_across_A": 1.71, "interface_dipole_eV": -0.92, "alignment": "straddling (type I), with the lower conduction edge in InP and the higher valence edge in InP"}, "standard_errors": {}, "definitions": {"valence_offset_eV": "The film's valence edge less the substrate's.", "conduction_offset_eV": "The film's conduction edge less the substrate's.", "work_of_separation_J_per_m2": "The energy to part the interface into two relaxed slabs, with the film still strained.", "shortest_distance_across_A": "The shortest distance between an atom of the substrate and one of the film.", "interface_dipole_eV": "How far joining raises the film's levels against the substrate's, from where a common vacuum level puts them."}, "search": ["the learned potential PET-MAD, with D3's dispersion, relaxed 32 placings, and has a work of separation of 1.01 J/m² for this one", "Si₂CN₄ ends, before relaxing and in one cell of its face, in SiN, CN₂ at 0.7 Å, SiN at 1.3 Å, SiN at 2.8 Å", "InP ends, before relaxing and in one cell of its face, in InP, InP at 2.1 Å"], "other_endings": [], "bonding": "shortest distance across 1.71 Å (P–N, the film's atom first); contacts within 1.17 times their covalent radii and 0.7 Å of both atoms' shortest: P–N 1.0 per nm² at 1.71 Å, In–N 2.0 per nm² at 2.14–2.28 Å, P–Si 1.0 per nm² at 2.26 Å, In–Si 1.0 per nm² at 2.53 Å", "structure": {"cell_A": [[-2.418, 6.968, 0.0], [-12.088, -6.968, 0.0], [0.0, 0.0, 53.76]], "symbols": "N Si N C N Si N N Si N C N Si N N Si N C N Si N N Si N C N Si N N Si N C N Si N N Si N C N Si N N Si N C N Si N N Si N C N Si N N Si N C N Si N N Si N C N Si N N Si N C N Si N N Si N C N Si N N Si N C N Si N N Si N C N Si N N Si N C N Si N N Si N C N Si N N Si N C N Si N N Si N C N Si N N Si N C N Si N N Si N C N Si N N Si N C N Si N In P In P In P In P In P In P In P In P In P In P In P In P In P In P In P In P In P In P In P In P In P In P In P In P In P In P In P In P In P In P In P In P In P In P In P In P In P In P In P In P In P In P In P In P", "substrate_atoms": 147, "positions_from_the_learned_potential_A": [[-5.57, 2.68, 6.8], [-7.06, 2.33, 7.3], [-7.78, 0.84, 7.23], [-7.54, -0.37, 7.26], [-4.99, 5.42, 7.29], [-4.86, 3.79, 7.82], [-8.01, 3.5, 8.1], [-5.57, 3.74, 9.44], [-7.25, 4.1, 9.56], [-5.11, -1.2, 9.74], [-5.05, -0.04, 10.04], [-5.06, 1.13, 10.32], [-4.83, 2.79, 10.66], [-8.0, 3.19, 10.82], [-5.57, 3.17, 12.17], [-7.25, 2.82, 12.33], [-7.53, 1.2, 12.71], [-7.5, -0.0, 12.85], [-2.69, -1.2, 13.0], [-4.83, 4.15, 13.38], [-5.57, -3.17, 13.53], [-5.57, 3.8, 14.9], [-7.25, 4.15, 15.05], [-5.11, -1.2, 15.44], [-5.08, -0.0, 15.58], [-5.11, 1.2, 15.72], [-4.83, 2.82, 16.1], [-7.99, 3.17, 16.26], [-5.57, 3.17, 17.62], [-7.25, 2.82, 17.78], [-7.53, 1.2, 18.16], [-7.5, -0.0, 18.3], [-2.69, -1.2, 18.44], [-4.83, 4.15, 18.83], [-5.57, -3.17, 18.98], [-5.58, 3.77, 20.34], [-7.26, 4.07, 20.52], [-5.11, -1.3, 21.01], [-5.08, -0.1, 20.93], [-5.11, 1.1, 20.86], [-4.83, 2.67, 21.42], [-7.99, 3.03, 21.7], [-5.51, 2.93, 22.99], [-7.18, 2.41, 23.11], [-7.26, 0.69, 23.05], [-7.13, -0.46, 23.41], [-4.41, 5.5, 24.14], [-4.7, 3.76, 24.29], [-7.91, 3.0, 24.52], [-12.82, -4.29, 6.8], [-2.22, 2.33, 7.3], [-2.95, 0.84, 7.23], [-2.7, -0.37, 7.26], [-12.24, -1.54, 7.29], [-12.11, -3.18, 7.82], [-3.17, 3.5, 8.1], [-12.83, -3.23, 9.44], [-2.42, 4.1, 9.56], [-2.69, 5.76, 9.74], [-0.22, -0.04, 10.04], [-12.32, -5.84, 10.32], [-12.08, -4.18, 10.66], [-3.16, 3.19, 10.82], [-12.82, -3.8, 12.17], [-2.41, 2.82, 12.33], [-2.69, 1.2, 12.71], [-2.66, 0.0, 12.85], [-12.36, -1.2, 13.0], [-12.08, -2.82, 13.38], [-3.15, 3.8, 13.53], [-12.82, -3.17, 14.9], [-2.41, 4.15, 15.05], [-2.69, 5.77, 15.44], [-0.24, -0.0, 15.58], [-12.36, -5.77, 15.72], [-12.08, -4.15, 16.1], [-3.15, 3.17, 16.26], [-12.82, -3.8, 17.62], [-2.41, 2.82, 17.78], [-2.69, 1.2, 18.16], [-2.66, 0.0, 18.3], [-12.36, -1.2, 18.44], [-12.08, -2.82, 18.83], [-3.15, 3.8, 18.98], [-12.82, -3.23, 20.33], [-2.4, 4.05, 20.51], [-2.72, 5.63, 21.04], [-2.62, 6.83, 20.91], [-12.27, -5.91, 20.78], [-12.05, -4.34, 21.39], [-3.15, 2.95, 21.6], [-12.85, -4.23, 22.92], [-2.41, 2.34, 23.01], [-2.65, 0.65, 23.16], [-2.36, -0.41, 23.63], [-12.32, -1.54, 23.41], [-12.18, -3.1, 24.03], [-3.06, 3.13, 24.42], [-7.99, -4.29, 6.8], [-9.48, -4.64, 7.3], [-12.62, 0.84, 7.23], [-12.38, -0.37, 7.26], [-7.4, -1.54, 7.29], [-7.27, -3.18, 7.82], [-10.42, -3.47, 8.1], [-7.99, -3.23, 9.44], [-9.67, -2.87, 9.56], [-9.94, -1.2, 9.74], [-9.89, -0.04, 10.04], [-9.9, 1.13, 10.32], [-9.67, 2.79, 10.66], [-10.42, -3.78, 10.82], [-7.99, -3.8, 12.17], [-9.66, -4.15, 12.33], [-12.36, 1.2, 12.71], [-12.33, -0.0, 12.85], [-7.53, -1.2, 13.0], [-7.25, -2.82, 13.38], [-10.41, -3.17, 13.53], [-7.99, -3.17, 14.9], [-9.66, -2.82, 15.05], [-9.94, -1.2, 15.44], [-9.91, 0.0, 15.58], [-9.94, 1.2, 15.72], [-7.25, -4.15, 16.1], [-10.41, -3.8, 16.26], [-7.99, -3.8, 17.62], [-9.66, -4.15, 17.78], [-12.36, 1.2, 18.16], [-12.33, -0.0, 18.3], [-7.53, -1.2, 18.44], [-7.25, -2.82, 18.83], [-10.41, -3.17, 18.98], [-7.97, -3.18, 20.37], [-9.66, -2.86, 20.51], [-9.94, -1.27, 20.98], [-9.91, -0.06, 20.98], [-9.94, 1.14, 20.97], [-9.68, 2.71, 21.53], [-10.41, -3.91, 21.65], [-8.02, -4.05, 23.1], [-9.72, -4.4, 23.16], [-12.33, 0.85, 23.13], [-12.29, -0.34, 23.3], [-7.01, -1.6, 23.77], [-7.01, -3.24, 24.3], [-10.62, -3.63, 24.4], [-5.18, 2.61, 46.31], [-7.81, -3.3, 46.96], [-9.12, 2.86, 44.77], [-6.73, 3.77, 44.69], [-5.49, 2.86, 42.61], [-7.92, -3.22, 42.66], [-9.14, 2.87, 40.58], [-6.73, 3.77, 40.58], [-5.51, 2.87, 38.52], [-7.94, -3.2, 38.52], [-9.14, 2.87, 36.46], [-6.73, 3.77, 36.46], [-5.51, 2.87, 34.4], [-7.94, -3.2, 34.4], [-9.14, 2.87, 32.34], [-6.73, 3.77, 32.34], [-5.49, 2.91, 30.25], [-7.98, -3.16, 30.34], [-9.13, 2.91, 28.34], [-6.82, 3.94, 28.33], [-6.29, 2.95, 26.1], [-7.94, -3.07, 26.35], [-7.59, -0.87, 46.31], [-12.64, 0.18, 46.96], [-11.54, -0.62, 44.77], [-9.14, 0.28, 44.69], [-7.91, -0.63, 42.61], [-12.75, 0.27, 42.66], [-11.55, -0.61, 40.58], [-9.15, 0.28, 40.58], [-7.93, -0.61, 38.52], [-12.78, 0.28, 38.52], [-11.55, -0.61, 36.46], [-9.15, 0.28, 36.46], [-7.93, -0.61, 34.4], [-12.78, 0.28, 34.4], [-11.55, -0.61, 32.34], [-9.15, 0.28, 32.34], [-7.89, -0.58, 30.33], [-12.82, 0.28, 30.35], [-11.59, -0.6, 28.32], [-9.2, 0.35, 28.33], [-7.62, -0.59, 26.63], [-12.47, 0.28, 26.19], [-10.01, -4.36, 46.31], [-2.97, 3.66, 46.96], [-1.87, 2.86, 44.77], [-11.56, -3.2, 44.69], [-10.33, -4.11, 42.61], [-3.08, 3.75, 42.66], [-1.88, 2.87, 40.58], [-11.57, -3.2, 40.58], [-10.35, -4.1, 38.52], [-3.1, 3.77, 38.52], [-1.88, 2.87, 36.46], [-11.57, -3.2, 36.46], [-10.35, -4.1, 34.4], [-3.1, 3.77, 34.4], [-1.88, 2.87, 32.34], [-11.57, -3.2, 32.34], [-10.35, -4.12, 30.33], [-3.04, 3.69, 30.12], [-1.73, 2.69, 28.05], [-11.54, -3.17, 28.3], [-10.21, -4.2, 26.42], [-1.95, 3.74, 25.57], [-2.76, 6.1, 46.31], [-5.39, 0.18, 46.96], [-4.28, -0.62, 44.77], [-1.89, 0.28, 44.69], [-3.08, 6.34, 42.61], [-5.5, 0.27, 42.66], [-4.3, -0.61, 40.58], [-1.9, 0.28, 40.58], [-3.09, 6.35, 38.52], [-5.52, 0.28, 38.52], [-4.3, -0.61, 36.46], [-1.9, 0.28, 36.46], [-3.09, 6.35, 34.4], [-5.52, 0.28, 34.4], [-4.3, -0.61, 32.34], [-1.9, 0.28, 32.34], [-3.12, 6.3, 30.24], [-5.49, 0.33, 30.29], [-4.38, -0.44, 28.11], [-1.84, 0.12, 28.03], [-2.63, 6.19, 26.23], [-5.49, 0.47, 26.03]], "relaxed_positions_A": [[-5.57, 2.68, 6.8], [-7.06, 2.33, 7.3], [-7.78, 0.84, 7.23], [-7.54, -0.37, 7.26], [-4.99, 5.42, 7.29], [-4.86, 3.79, 7.82], [-8.01, 3.5, 8.1], [-5.57, 3.74, 9.44], [-7.25, 4.1, 9.56], [-5.11, -1.2, 9.74], [-5.05, -0.04, 10.04], [-5.06, 1.13, 10.32], [-4.83, 2.79, 10.66], [-8.0, 3.19, 10.82], [-5.57, 3.17, 12.17], [-7.25, 2.82, 12.33], [-7.53, 1.2, 12.71], [-7.5, 0.0, 12.85], [-2.69, -1.2, 13.0], [-4.83, 4.15, 13.38], [-5.57, -3.17, 13.53], [-5.57, 3.8, 14.9], [-7.25, 4.15, 15.05], [-5.11, -1.2, 15.44], [-5.08, 0.0, 15.58], [-5.11, 1.2, 15.72], [-4.83, 2.82, 16.1], [-7.99, 3.17, 16.26], [-5.57, 3.17, 17.62], [-7.25, 2.82, 17.78], [-7.53, 1.2, 18.16], [-7.5, 0.0, 18.3], [-2.69, -1.2, 18.44], [-4.83, 4.15, 18.83], [-5.57, -3.17, 18.98], [-5.58, 3.78, 20.34], [-7.26, 4.07, 20.53], [-5.13, -1.29, 21.0], [-5.09, -0.09, 20.92], [-5.12, 1.11, 20.84], [-4.83, 2.67, 21.42], [-7.99, 3.03, 21.7], [-5.51, 2.92, 22.99], [-7.18, 2.4, 23.11], [-7.27, 0.68, 23.03], [-7.12, -0.46, 23.39], [-4.43, 5.49, 24.1], [-4.71, 3.77, 24.3], [-7.9, 2.99, 24.53], [-12.82, -4.29, 6.8], [-2.22, 2.33, 7.3], [-2.95, 0.84, 7.23], [-2.7, -0.37, 7.26], [-12.24, -1.54, 7.29], [-12.11, -3.18, 7.82], [-3.17, 3.5, 8.1], [-12.83, -3.23, 9.44], [-2.42, 4.1, 9.56], [-2.69, 5.76, 9.74], [-0.22, -0.04, 10.04], [-12.32, -5.84, 10.32], [-12.08, -4.18, 10.66], [-3.16, 3.19, 10.82], [-12.82, -3.8, 12.17], [-2.41, 2.82, 12.33], [-2.69, 1.2, 12.71], [-2.66, 0.0, 12.85], [-12.36, -1.2, 13.0], [-12.08, -2.82, 13.38], [-3.15, 3.8, 13.53], [-12.82, -3.17, 14.9], [-2.41, 4.15, 15.05], [-2.69, 5.77, 15.44], [-0.24, 0.0, 15.58], [-12.36, -5.77, 15.72], [-12.08, -4.15, 16.1], [-3.15, 3.17, 16.26], [-12.82, -3.8, 17.62], [-2.41, 2.82, 17.78], [-2.69, 1.2, 18.16], [-2.66, 0.0, 18.3], [-12.36, -1.2, 18.44], [-12.08, -2.82, 18.83], [-3.15, 3.8, 18.98], [-12.82, -3.22, 20.33], [-2.41, 4.06, 20.51], [-2.73, 5.64, 21.03], [-2.63, 6.84, 20.9], [-12.26, -5.9, 20.76], [-12.05, -4.34, 21.39], [-3.15, 2.95, 21.6], [-12.85, -4.23, 22.92], [-2.41, 2.34, 23.01], [-2.66, 0.65, 23.14], [-2.36, -0.41, 23.6], [-12.29, -1.54, 23.4], [-12.18, -3.1, 24.04], [-3.06, 3.15, 24.41], [-7.99, -4.29, 6.8], [-9.48, -4.64, 7.3], [-12.62, 0.84, 7.23], [-12.38, -0.37, 7.26], [-7.4, -1.54, 7.29], [-7.27, -3.18, 7.82], [-10.42, -3.47, 8.1], [-7.99, -3.23, 9.44], [-9.67, -2.87, 9.56], [-9.94, -1.2, 9.74], [-9.89, -0.04, 10.04], [-9.9, 1.13, 10.32], [-9.67, 2.79, 10.66], [-10.42, -3.78, 10.82], [-7.99, -3.8, 12.17], [-9.66, -4.15, 12.33], [-12.36, 1.2, 12.71], [-12.33, 0.0, 12.85], [-7.53, -1.2, 13.0], [-7.25, -2.82, 13.38], [-10.41, -3.17, 13.53], [-7.99, -3.17, 14.9], [-9.66, -2.82, 15.05], [-9.94, -1.2, 15.44], [-9.91, 0.0, 15.58], [-9.94, 1.2, 15.72], [-7.25, -4.15, 16.1], [-10.41, -3.8, 16.26], [-7.99, -3.8, 17.62], [-9.66, -4.15, 17.78], [-12.36, 1.2, 18.16], [-12.33, 0.0, 18.3], [-7.53, -1.2, 18.44], [-7.25, -2.82, 18.83], [-10.41, -3.17, 18.98], [-7.98, -3.18, 20.37], [-9.66, -2.85, 20.51], [-9.95, -1.26, 20.97], [-9.92, -0.05, 20.97], [-9.96, 1.15, 20.97], [-9.68, 2.72, 21.54], [-10.41, -3.9, 21.66], [-8.02, -4.04, 23.11], [-9.72, -4.39, 23.17], [-12.35, 0.86, 23.13], [-12.29, -0.33, 23.29], [-6.98, -1.61, 23.76], [-7.0, -3.24, 24.31], [-10.63, -3.64, 24.42], [-5.18, 2.61, 46.32], [-7.81, -3.3, 46.97], [-9.12, 2.86, 44.79], [-6.73, 3.77, 44.71], [-5.5, 2.86, 42.62], [-7.92, -3.22, 42.68], [-9.14, 2.87, 40.6], [-6.73, 3.77, 40.6], [-5.51, 2.87, 38.54], [-7.94, -3.2, 38.54], [-9.14, 2.87, 36.48], [-6.73, 3.77, 36.47], [-5.51, 2.87, 34.41], [-7.94, -3.2, 34.41], [-9.14, 2.87, 32.35], [-6.73, 3.77, 32.35], [-5.49, 2.9, 30.27], [-7.99, -3.17, 30.35], [-9.12, 2.91, 28.36], [-6.82, 3.92, 28.34], [-6.27, 2.93, 26.11], [-7.93, -3.07, 26.36], [-7.6, -0.87, 46.32], [-12.64, 0.18, 46.97], [-11.54, -0.62, 44.79], [-9.15, 0.28, 44.71], [-7.92, -0.62, 42.62], [-12.75, 0.27, 42.68], [-11.56, -0.61, 40.6], [-9.15, 0.28, 40.6], [-7.93, -0.61, 38.54], [-12.78, 0.28, 38.54], [-11.56, -0.61, 36.48], [-9.15, 0.28, 36.47], [-7.93, -0.61, 34.41], [-12.78, 0.28, 34.41], [-11.56, -0.61, 32.35], [-9.15, 0.28, 32.35], [-7.89, -0.59, 30.34], [-12.83, 0.28, 30.36], [-11.59, -0.6, 28.33], [-9.2, 0.35, 28.34], [-7.6, -0.58, 26.65], [-12.45, 0.28, 26.17], [-10.01, -4.35, 46.32], [-2.97, 3.66, 46.97], [-1.87, 2.86, 44.79], [-11.56, -3.2, 44.71], [-10.33, -4.11, 42.62], [-3.08, 3.75, 42.68], [-1.89, 2.87, 40.6], [-11.57, -3.2, 40.6], [-10.35, -4.1, 38.54], [-3.11, 3.77, 38.54], [-1.89, 2.87, 36.48], [-11.57, -3.2, 36.47], [-10.35, -4.1, 34.41], [-3.11, 3.77, 34.41], [-1.89, 2.87, 32.35], [-11.57, -3.2, 32.35], [-10.36, -4.12, 30.33], [-3.04, 3.68, 30.13], [-1.74, 2.68, 28.05], [-11.54, -3.17, 28.3], [-10.2, -4.2, 26.44], [-1.96, 3.74, 25.58], [-2.76, 6.1, 46.32], [-5.39, 0.18, 46.97], [-4.29, -0.62, 44.79], [-1.89, 0.28, 44.71], [-3.08, 6.34, 42.62], [-5.5, 0.27, 42.68], [-4.3, -0.61, 40.6], [-1.9, 0.28, 40.6], [-3.1, 6.36, 38.54], [-5.53, 0.28, 38.54], [-4.3, -0.61, 36.48], [-1.9, 0.28, 36.47], [-3.1, 6.36, 34.41], [-5.53, 0.28, 34.41], [-4.3, -0.61, 32.35], [-1.9, 0.28, 32.35], [-3.12, 6.29, 30.26], [-5.49, 0.33, 30.3], [-4.39, -0.46, 28.11], [-1.85, 0.11, 28.05], [-2.6, 6.18, 26.29], [-5.47, 0.45, 26.02]], "largest_force_eV_per_A": 0.077}, "notes_on_the_results": {"warnings": ["The interface has rearranged, moving an atom of P in InP by 1.3 Å. The work includes that, and another search could end elsewhere."]}, "run_times": ["structure search with the learned potential PET-MAD and D3 (235 atoms): 996 s on 16 vCPUs (AMD EPYC).", "r²SCAN+rVV10 potentials and edges of a bulk crystal in our DFT code, 2 runs (2 to 14 atoms): 5 to 13 s each on 16 vCPUs (AMD EPYC, Intel Xeon).", "HSE06 band edges of a bulk crystal in our DFT code, 2 runs (2 to 14 atoms): 16 to 19 s each on 16 vCPUs (AMD EPYC, Intel Xeon).", "r²SCAN+rVV10 relaxation of a slab in our DFT code, 3 runs (88 to 235 atoms): 65 to 254 s each on 16 vCPUs (AMD EPYC).", "r²SCAN+rVV10 single point of a slab in our DFT code, 3 runs (88 to 235 atoms): 47 to 323 s each on 16 vCPUs (AMD EPYC)."]}